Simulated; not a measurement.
{"material": "P6₃/mmc Ru(10-11) on Pcca BiGaO₃(010)", "family": "metals on semiconductors and insulators", "design": {"substrate": "BiGaO3", "film": "Ru", "fit": 1}, "method": "One abrupt interface between two stoichiometric slabs in vacuum, at 0 K, with the film strained to the substrate. Indices are on the axes of each space group's standard setting. Each crystal was relaxed beforehand in r²SCAN+rVV10 in VASP. The learned potential PET-MAD ranked its faces and endings, and with D3 chose the arrangement, and but for magnetic metals and some other magnets set the film's thinning and inner displacements and each slab's far face, which DFT holds as they are. r²SCAN+rVV10 in our DFT code (PAW, 480 eV, dipole correction) relaxed up to 6 Å on each side of the interface, and the same atoms of each slab alone, for up to three pairs of endings. The values are those of the pair with the highest work of separation less the cost of its two cuts, which is the potential's less what the bare slabs gain in DFT. Band edges are those of the unstrained bulk crystals in HSE06, plus any spin–orbit shift from r²SCAN in VASP, lined up by the atoms' potentials in each slab's middle, and followed to the interface along any field there.", "check_against_measurements": {"summary": "The barriers were compared with published measurements on 249 pairs, whatever face was measured and with a pair's two barriers related by its measured gap, and were 0.45 eV off for electrons and 0.53 for holes (root mean square), with the largest misses on wide gaps. Their differences between two substrates under one metal beat predicting none, though for electrons only narrowly without the gaps of over 5 eV, but those between two metals on one substrate didn't: they were 0.44 eV off against 0.38, though 70% of those measured at 0.2 eV or more had the right sign. The works were compared with those of 62 pairs, mostly from liquid drops on ceramics or glass and then raised by 28% (the median by which the solid metals' calculated surface energies exceed their liquids' measured surface tensions), and were 0.76 J/m² too high on average, most of all on nitrides, SiC and diamond, and their differences were worse than predicting none (1.04 against 0.54 J/m²). The dipole is unchecked. Where two metals' barriers were calculated to differ by 0.65 eV or more, the measured difference was typically a third of that, so a ranking of metals is the calculation's, and may not hold in real contacts. The 25 electron barriers that were calculated at 0.6 eV or less, with 1.5 eV or more for holes, were 0.5 eV too low on average. About a fifth of the library was added after this comparison: most of its magnets, ordered alloys and semimetals, every crystal of over 24 atoms, and those with Pr, Nd or a noble gas. Eleven electron barriers with those metals, seven of them Cr's, were then 0.77 eV off, or 0.43 without Cr on BN, which was 2.2 eV too low. Three more were stopped unfinished.", "properties": {"electron barrier": {"bar": "missed, with an error in a change of substrate of 0.63 eV, against a bar of 0.40 and 1.31 for predicting no change", "least_change_taken_as_resolved": "0.65 eV"}, "hole barrier": {"bar": "missed, with an error in a change of substrate of 0.80 eV, against a bar of 0.40 and 1.71 for predicting no change", "least_change_taken_as_resolved": "0.8 eV"}}, "failed": {"a barrier's change between two metals on one substrate": "an error of 0.44 eV, against a bar of 0.40 and 0.38 for predicting no change", "work of separation": "an error in a change of 1.04 J/m², against a bar of 0.45 and 0.54 for predicting no change"}}, "known_limit": "Against measurements of liquid metals on crystals with a gap, this method's works of separation did worse than predicting no change. They are those of ideal, clean faces, and can be many times the measured ones, above all on diamond, SiC and nitrides.", "warnings": ["Nothing tests how far the two crystals would react in time, or whether this interface could be grown. Other faces, endings or oxygen contents can give very different values."], "caution": "Some of these results are doubtful; see the notes after them.", "substrate": {"formula": "BiGaO3", "space_group": "Pcca", "lattice_lengths_A": [5.413, 5.143, 9.878], "face": "(010)", "cells_in_the_ending": 1, "outer_planes_before_relaxing": "Bi₂, O₄ at 1.2 Å, O₂ at 1.9 Å, Ga₄ at 2.6 Å (the cut goes through a plane of Bi₄, and leaves it partly filled, with Bi₂)", "on_the_relaxed_bare_face": "each element's outermost atom lies at a depth of 0.0 Å for Bi, 0.7 Å for O and 2.2 Å for Ga", "hse06_gap_eV": 2.94, "r2scan_rvv10_gap_without_spin_orbit_coupling_eV": 2.34, "spin_orbit_coupling_included": true, "bare_ionisation_energy_eV": 5.41, "bare_electron_affinity_eV": 2.47}, "film": {"formula": "Ru", "space_group": "P6_3/mmc", "lattice_lengths_A": [2.699, 2.699, 4.267], "face": "(10-11)", "cells_in_the_ending": 1, "outer_planes_before_relaxing": "Ru, Ru at 0.3 Å, Ru at 2.1 Å, Ru at 2.4 Å", "note": "The lattice lengths are the unstrained crystal's, and the bare levels the strained film's.", "bare_work_function_eV": 5.03}, "fit": "4 cells of Ru(10-11) on 1 of BiGaO₃(010), with [1-210] along [100], in 53.5 Å² and 128 atoms; the film is strained by +1.5% and +0.3% in the plane and −0.5% along its normal", "values": {"electron_barrier_eV": 0.47, "hole_barrier_eV": 2.47, "work_of_separation_J_per_m2": 0.94, "shortest_distance_across_A": 2.3, "interface_dipole_eV": 2.09}, "standard_errors": {}, "definitions": {"electron_barrier_eV": "The substrate's conduction edge less the Fermi level.", "hole_barrier_eV": "The Fermi level less the substrate's valence edge.", "work_of_separation_J_per_m2": "The energy to part the interface into two relaxed slabs, with the film still strained.", "shortest_distance_across_A": "The shortest distance between an atom of the substrate and one of the film.", "interface_dipole_eV": "How far joining raises the film's levels against the substrate's, from where a common vacuum level puts them."}, "search": ["the learned potential PET-MAD, with D3's dispersion, relaxed 32 placings, and has a work of separation of 0.95 J/m² for this one", "BiGaO₃ ends, before relaxing and in one cell of its face, in Bi₂, O₄ at 1.2 Å, O₂ at 1.9 Å, Ga₄ at 2.6 Å (the cut goes through a plane of Bi₄, and leaves it partly filled, with Bi₂)", "Ru ends, before relaxing and in one cell of its face, in Ru, Ru at 0.3 Å, Ru at 2.1 Å, Ru at 2.4 Å"], "other_endings": [], "bonding": "shortest distance across 2.30 Å (Ru–O, the film's atom first); contacts within 1.17 times their covalent radii and 0.7 Å of both atoms' shortest: Ru–O 7.5 per nm² at 2.30–2.32 Å, Ru–Bi 11.2 per nm² at 2.64–2.92 Å", "structure": {"cell_A": [[5.413, 0.0, 0.0], [0.0, 9.878, 0.0], [0.0, 0.0, 44.8]], "symbols": "Bi Bi O O O O O O Ga Ga Ga Ga O O O O O O Bi Bi Bi Bi O O O O O O Ga Ga Ga Ga O O O O O O Bi Bi Bi Bi O O O O O O Ga Ga Ga Ga O O O O O O Bi Bi Bi Bi O O O O O O Ga Ga Ga Ga O O O O O O Bi Bi Ru Ru Ru Ru Ru Ru Ru Ru Ru Ru Ru Ru Ru Ru Ru Ru Ru Ru Ru Ru Ru Ru Ru Ru Ru Ru Ru Ru Ru Ru Ru Ru Ru Ru Ru Ru Ru Ru Ru Ru Ru Ru Ru Ru Ru Ru Ru Ru", "substrate_atoms": 80, "positions_from_the_learned_potential_A": [[4.05, 8.76, 6.57], [4.07, 3.83, 6.57], [3.37, 0.68, 7.26], [0.55, 9.03, 7.26], [4.76, 5.62, 7.26], [2.16, 4.09, 7.26], [3.08, 7.74, 8.22], [5.04, 2.81, 8.22], [4.22, 6.34, 8.83], [1.31, 3.54, 8.75], [1.4, 8.48, 8.76], [3.9, 1.41, 8.83], [2.5, 2.38, 9.59], [0.21, 7.32, 9.59], [2.17, 9.43, 10.15], [4.88, 0.55, 10.13], [0.54, 4.49, 10.15], [3.24, 5.49, 10.14], [4.05, 8.8, 11.35], [1.33, 1.16, 11.36], [1.37, 6.1, 11.36], [4.07, 3.86, 11.35], [3.22, 0.5, 12.54], [0.51, 9.37, 12.54], [4.9, 5.44, 12.54], [2.19, 4.44, 12.54], [2.71, 7.41, 13.21], [0.0, 2.47, 13.21], [4.06, 6.33, 13.93], [1.35, 3.55, 13.93], [1.35, 8.49, 13.93], [4.06, 1.39, 13.93], [2.71, 2.47, 14.64], [0.0, 7.41, 14.64], [2.19, 9.37, 15.31], [4.9, 0.5, 15.31], [0.51, 4.44, 15.31], [3.22, 5.44, 15.31], [4.06, 8.75, 16.5], [1.35, 1.13, 16.5], [1.35, 6.06, 16.5], [4.06, 3.81, 16.5], [3.22, 0.5, 17.69], [0.51, 9.37, 17.69], [4.9, 5.44, 17.69], [2.19, 4.44, 17.69], [2.71, 7.41, 18.35], [0.0, 2.47, 18.35], [4.06, 6.33, 19.07], [1.35, 3.55, 19.07], [1.35, 8.49, 19.07], [4.06, 1.39, 19.07], [2.71, 2.47, 19.79], [0.0, 7.41, 19.79], [2.19, 9.37, 20.45], [4.9, 0.5, 20.45], [0.51, 4.44, 20.45], [3.22, 5.44, 20.45], [4.11, 8.66, 21.6], [1.33, 1.1, 21.62], [1.38, 6.04, 21.62], [4.01, 3.72, 21.6], [3.05, 0.15, 22.98], [0.47, 9.4, 22.78], [5.07, 5.09, 22.98], [2.24, 4.46, 22.78], [2.97, 7.33, 23.54], [5.15, 2.39, 23.54], [4.3, 6.22, 24.26], [1.02, 3.72, 23.98], [1.68, 8.66, 23.98], [3.82, 1.28, 24.26], [2.3, 2.33, 24.41], [0.4, 7.26, 24.41], [1.97, 9.48, 25.62], [4.59, 0.4, 25.7], [0.73, 4.54, 25.62], [3.53, 5.34, 25.7], [1.01, 1.51, 26.04], [1.69, 6.45, 26.04], [4.73, 3.09, 38.23], [3.38, 5.33, 37.94], [4.73, 6.91, 36.3], [4.73, 4.24, 35.99], [3.38, 5.75, 34.25], [3.38, 3.08, 33.91], [4.74, 4.61, 32.25], [3.38, 6.88, 31.91], [3.4, 3.46, 30.2], [4.74, 5.69, 29.84], [3.41, 7.34, 28.25], [3.46, 4.67, 27.81], [0.67, 8.03, 38.23], [4.73, 0.39, 37.94], [0.67, 1.97, 36.3], [0.67, 9.18, 35.99], [4.73, 0.81, 34.25], [4.73, 8.02, 33.91], [0.67, 9.55, 32.23], [4.73, 1.94, 31.91], [4.72, 8.4, 30.2], [0.67, 0.76, 29.81], [4.7, 2.4, 28.25], [4.65, 9.61, 27.81], [2.03, 3.09, 38.23], [0.67, 5.33, 37.94], [2.03, 6.91, 36.3], [2.03, 4.24, 35.99], [0.67, 5.75, 34.25], [0.67, 3.08, 33.91], [2.03, 4.61, 32.23], [0.68, 6.87, 31.9], [0.66, 3.44, 30.19], [2.03, 5.69, 29.81], [0.61, 7.37, 28.28], [0.65, 4.58, 27.87], [3.38, 8.03, 38.23], [2.03, 0.39, 37.94], [3.38, 1.97, 36.3], [3.38, 9.18, 35.99], [2.03, 0.81, 34.25], [2.03, 8.02, 33.91], [3.38, 9.55, 32.25], [2.02, 1.94, 31.9], [2.04, 8.38, 30.19], [3.37, 0.75, 29.84], [2.09, 2.44, 28.28], [2.04, 9.52, 27.87]], "relaxed_positions_A": [[4.05, 8.76, 6.57], [4.07, 3.83, 6.57], [3.37, 0.68, 7.26], [0.55, 9.03, 7.26], [4.76, 5.62, 7.26], [2.16, 4.09, 7.26], [3.08, 7.74, 8.22], [5.04, 2.81, 8.22], [4.22, 6.34, 8.83], [1.31, 3.54, 8.75], [1.4, 8.48, 8.76], [3.9, 1.41, 8.83], [2.5, 2.38, 9.59], [0.21, 7.32, 9.59], [2.17, 9.43, 10.15], [4.88, 0.55, 10.13], [0.54, 4.49, 10.15], [3.24, 5.49, 10.14], [4.05, 8.8, 11.35], [1.33, 1.16, 11.36], [1.37, 6.1, 11.36], [4.07, 3.86, 11.35], [3.22, 0.5, 12.54], [0.51, 9.37, 12.54], [4.9, 5.44, 12.54], [2.19, 4.44, 12.54], [2.71, 7.41, 13.21], [0.0, 2.47, 13.21], [4.06, 6.33, 13.93], [1.35, 3.55, 13.93], [1.35, 8.49, 13.93], [4.06, 1.39, 13.93], [2.71, 2.47, 14.64], [0.0, 7.41, 14.64], [2.19, 9.37, 15.31], [4.9, 0.5, 15.31], [0.51, 4.44, 15.31], [3.22, 5.44, 15.31], [4.06, 8.75, 16.5], [1.35, 1.13, 16.5], [1.35, 6.06, 16.5], [4.06, 3.81, 16.5], [3.22, 0.5, 17.69], [0.51, 9.37, 17.69], [4.9, 5.44, 17.69], [2.19, 4.44, 17.69], [2.71, 7.41, 18.35], [0.0, 2.47, 18.35], [4.06, 6.33, 19.07], [1.35, 3.55, 19.07], [1.35, 8.49, 19.07], [4.06, 1.39, 19.07], [2.71, 2.47, 19.79], [0.0, 7.41, 19.79], [2.19, 9.37, 20.45], [4.9, 0.5, 20.45], [0.51, 4.44, 20.45], [3.22, 5.44, 20.45], [4.1, 8.67, 21.63], [1.34, 1.09, 21.64], [1.36, 6.03, 21.64], [4.02, 3.74, 21.63], [3.07, 0.19, 22.96], [0.48, 9.39, 22.8], [5.05, 5.13, 22.96], [2.22, 4.45, 22.8], [2.98, 7.36, 23.51], [5.14, 2.42, 23.51], [4.28, 6.24, 24.26], [1.05, 3.69, 24.02], [1.66, 8.63, 24.02], [3.84, 1.3, 24.26], [2.31, 2.31, 24.46], [0.4, 7.24, 24.46], [1.98, 9.47, 25.64], [4.6, 0.42, 25.69], [0.72, 4.53, 25.63], [3.51, 5.36, 25.69], [1.01, 1.46, 26.1], [1.69, 6.4, 26.1], [4.73, 3.13, 38.3], [3.38, 5.37, 38.01], [4.73, 6.95, 36.36], [4.73, 4.28, 36.05], [3.38, 5.79, 34.31], [3.38, 3.12, 33.98], [4.74, 4.64, 32.3], [3.38, 6.9, 31.96], [3.4, 3.47, 30.24], [4.73, 5.71, 29.89], [3.4, 7.3, 28.3], [3.44, 4.63, 27.89], [0.67, 8.07, 38.3], [4.73, 0.43, 38.01], [0.67, 2.01, 36.36], [0.67, 9.22, 36.05], [4.73, 0.85, 34.31], [4.73, 8.06, 33.98], [0.67, 9.58, 32.3], [4.74, 1.96, 31.96], [4.71, 8.41, 30.24], [0.67, 0.76, 29.88], [4.71, 2.36, 28.3], [4.68, 9.57, 27.89], [2.03, 3.13, 38.3], [0.67, 5.37, 38.01], [2.03, 6.95, 36.36], [2.03, 4.28, 36.05], [0.67, 5.79, 34.31], [0.67, 3.12, 33.98], [2.03, 4.64, 32.3], [0.68, 6.9, 31.95], [0.66, 3.46, 30.24], [2.03, 5.7, 29.88], [0.63, 7.34, 28.33], [0.64, 4.58, 27.93], [3.38, 8.07, 38.3], [2.03, 0.43, 38.01], [3.38, 2.01, 36.36], [3.38, 9.22, 36.05], [2.03, 0.85, 34.31], [2.03, 8.06, 33.98], [3.38, 9.58, 32.3], [2.03, 1.96, 31.95], [2.04, 8.39, 30.24], [3.38, 0.77, 29.89], [2.07, 2.4, 28.33], [2.06, 9.51, 27.93]], "largest_force_eV_per_A": 0.033}, "notes_on_the_results": {"warnings": ["BiGaO₃'s bare levels, and so the dipole, are those of its partly filled plane, and may be far from a real surface's. So may the line-up, where the crystals hardly bond."]}, "run_times": ["structure search with the learned potential PET-MAD and D3 (128 atoms): 568 s on 16 vCPUs (AMD EPYC).", "r²SCAN+rVV10 potentials and edges of a bulk crystal in our DFT code (20 atoms): 7 s on 16 vCPUs (AMD EPYC).", "HSE06 band edges of a bulk crystal in our DFT code (20 atoms): 26 s on 60 vCPUs (AMD EPYC).", "r²SCAN+rVV10 relaxation of a slab in our DFT code, 3 runs (48 to 128 atoms): 72 to 563 s each on 16 vCPUs (AMD EPYC, Intel Xeon).", "r²SCAN+rVV10 single point of a slab in our DFT code, 3 runs (48 to 128 atoms): 94 to 404 s each on 16 vCPUs (Intel Xeon)."]}